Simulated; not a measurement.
{"subject": "Diffusion of O as an interstitial along the coincidence interface of Si-terminated CoSi2(111) with β-Si3N4(0001)", "series": ["Interstitials diffusing along the coincidence interface of Si-terminated CoSi2(111) with β-Si3N4(0001), in which the moving element changes", "Diffusion of O as an interstitial along interfaces of CoSi2 (fluorite), in which the liner or cap changes"], "method": "Plane-wave PAW r²SCAN, at a cutoff of 540 eV, with no spin–orbit coupling, zero-point energy, tunnelling or entropy. The periodic cell has 116 sites and one defect, 7.5 Å from its images. Its size is fixed, as are the atoms at its second interface, 15.3 Å away through the CoSi2 and 12.0 Å on the other side. The perfect crystal's cell has 96 sites, and meshes that are about as dense. A learned potential proposed the defect's forms and the hops between them, some of several atoms at once, from 4.5 Å into the CoSi2, where heights are negative, to 1.0 Å beyond the interface. The guest wasn't tried on the sites of the Si3N4 or inside that, where it may lie lower. An optimiser of ours then relaxed on r²SCAN's forces the forms that might be lowest, and the forms and saddles of the lowest routes, aiming at 0.03 eV/Å, on 6 k-points and with a Gaussian smearing of 0.25 eV. Those runs had no spin. For some lesser hop it found only a path that stays under the route's top, and no saddle. Hops in which atoms pass from site to site in a ring round the cell, or that take an antisite about half its width from the rest of the defect, were left out. Each relaxed hop was traced from end to end, in steps that move no atom by more than about 1 Å, so a short one may have no points but its ends and its top. No frequencies were calculated. Each energy is a single point on 42 k-points, with a search for lower electronic states, extrapolated from a smearing of 0.15 eV. There the program solves a few k-points and interpolates to the rest, and the search's trials take a coarser mesh. The other methods are such single points on r²SCAN's deciding structures, on 42 k-points, scaled to their own volume of CoSi2: PBEsol (510 eV, lengths × 0.9993) and RPBE (510 eV, lengths × 1.0144). Lengths, charges and moments are r²SCAN's. A route is a chain of hops that carries O on without end, at least partly along the named direction, and its migration barrier is its highest point over that defect's lowest form. Each migration barrier counts from the lowest state in its own cell, so where the interface binds the mover it can have a higher one than the crystal and still carry more.", "known_errors": "In random cases without a gap, a second search, twice as hard and on another potential, changed the easiest direction's value by 0.03 eV on average (2% of the mean value), and by over 0.1 eV in 4 of 32, and the other direction's by 0.02 eV on average (1% of the mean value), and by over 0.1 eV in 3 of 32. In tests, mostly of metals' grain boundaries, a new search in a cell of about twice the area changed the easiest direction's value by 0.15 eV on average (8% of the mean value), and by over 0.1 eV in 7 of 12, and the other direction's by 0.13 eV on average (6% of the mean value), and by over 0.1 eV in 3 of 11. One ordered boundary or interface at 0 K isn't a real one, which is more disordered and has many routes. ", "lab_check": "This sort missed its lab check, of activation energies along wires' interfaces. Differences between liners or caps were off by 0.39 eV, or 128% of their measured size. Real liners and caps are often amorphous, and ours are crystals.", "clean_interface": {"method": "r²SCAN", "surface_cells_of_wire_and_partner": [4, 1], "angle_between_their_shortest_lattice_vectors_deg": 0.0, "wire_strain_percent": 0, "partner_principal_strains_percent": [-1.2, -1.2], "wire_thickness_A": 15.3, "partner_thickness_A": 11.9, "wire_atoms_in_a_full_layer": 12, "wire_atoms_added_at_the_interface": 0, "wires_outer_layers": [{"atoms": 12, "spacing_from_the_partners_first_layer_A": 2.38}], "pairs_across_the_interface": {"Co-N": {"shortest_A": 2.93}, "Co-Si": {"shortest_A": 2.3, "within_2.84_A": {"pairs_per_nm2": 6.1, "mean_A": 2.3}}, "Si-N": {"shortest_A": 1.77, "within_2.18_A": {"pairs_per_nm2": 8.2, "mean_A": 1.8}}, "Si-Si": {"shortest_A": 2.6, "within_2.66_A": {"pairs_per_nm2": 6.1, "mean_A": 2.6}}}, "a_layer_of_the_wire": "It has 3 planes, over which its values are means. The outermost plane is 1.64 Å from the partner's first layer.", "work_of_parting_one_layer_within_the_wire_J_m2": 3.13, "found_by": "learned potentials' searches over translations and the number of the wire's formula units, with the lowest forms relaxed in r²SCAN. The orientation and termination were chosen, and the interface was kept sharp."}, "doubts": ["Some of these results are doubtful; see the notes after them."], "in_the_perfect_crystal": [{"defect": "O as an interstitial", "searched": {"PET-MAD": {"starts": 23, "forms": 3, "paths": 81}, "r²SCAN": {"forms": 1, "paths": 3, "further_tops_looked_at": 1}}, "forms": [{"form": "A", "O": {"neighbours_A": {"Si": [1.65, 1.65], "Co": [1.97, 1.98]}, "next_atom_beyond_those_A": 3.02, "Voronoi_volume_A3": 10.4, "Bader_charge_e": -1.7}, "over_the_lowest_form_eV": {"r²SCAN": 0.0}}], "main_hops": [{"hop": 1, "between_forms": ["A", "A"], "atoms_that_move_A": [["O", 1.88]], "O_at_the_top": {"neighbours_A": {"Si": [1.68, 2.01, 2.02], "Co": [1.84]}, "next_atom_beyond_those_A": 2.68, "Voronoi_volume_A3": 10.2, "Bader_charge_e": -1.59}, "top_over_its_two_ends_eV": {"r²SCAN": [1.15, 1.15]}, "top_over_the_lowest_form_eV": {"r²SCAN": 1.15}}], "lowest_route_in_any_direction": {"hops_in_a_repeat": 2, "repeat_A": 3.76, "highest_hop": 1, "migration_barrier_eV": {"r²SCAN": 1.15, "PBEsol": 0.89, "RPBE": 0.88}}}], "at_the_interface": [{"defect": "O as an interstitial", "searched": {"PET-MAD": {"starts": 89, "forms": 33, "paths": 468}, "r²SCAN": {"forms": 7, "paths": 6, "further_tops_looked_at": 3}}, "forms": [{"form": "A", "O": {"height_A": -0.21, "neighbours_A": {"Si": [1.62, 1.67], "Co": [1.97]}, "next_atom_beyond_those_A": 2.59, "Voronoi_volume_A3": 11.5, "Bader_charge_e": -1.66}, "over_the_lowest_form_eV": {"r²SCAN": 0.0}}, {"form": "B", "O": {"height_A": -1.36, "neighbours_A": {"Si": [1.67, 1.68], "Co": [1.86]}, "next_atom_beyond_those_A": 2.67, "Voronoi_volume_A3": 11.8, "Bader_charge_e": -1.65}, "over_the_lowest_form_eV": {"r²SCAN": 0.93}}, {"form": "C", "O": {"height_A": -1.67, "neighbours_A": {"Si": [1.68, 1.69], "Co": [1.88]}, "next_atom_beyond_those_A": 2.54, "Voronoi_volume_A3": 10.5, "Bader_charge_e": -1.62}, "over_the_lowest_form_eV": {"r²SCAN": 1.51}}, {"form": "D", "O": {"height_A": -0.11, "neighbours_A": {"Si": [1.75, 1.77], "Co": [1.9]}, "next_atom_beyond_those_A": 2.43, "Voronoi_volume_A3": 11.1, "Bader_charge_e": -1.57}, "over_the_lowest_form_eV": {"r²SCAN": 1.76}}, {"form": "E", "O": {"height_A": -3.01, "neighbours_A": {"Si": [1.69, 1.7], "Co": [1.99, 2.03]}, "next_atom_beyond_those_A": 2.83, "Voronoi_volume_A3": 10.7, "Bader_charge_e": -1.65}, "over_the_lowest_form_eV": {"r²SCAN": 1.79}}, {"form": "F", "O": {"height_A": -2.79, "neighbours_A": {"Si": [1.66, 1.69], "Co": [1.9]}, "next_atom_beyond_those_A": 2.64, "Voronoi_volume_A3": 10.8, "Bader_charge_e": -1.64}, "over_the_lowest_form_eV": {"r²SCAN": 2.41}}], "main_hops": [{"hop": 1, "between_forms": ["D", "B"], "atoms_that_move_A": [["O", 1.46]], "O_at_the_top": {"height_A": -0.4, "neighbours_A": {"Si": [1.64], "Co": [1.83]}, "next_atom_beyond_those_A": 2.36, "Voronoi_volume_A3": 12.5, "Bader_charge_e": -1.42}, "top_over_its_two_ends_eV": {"r²SCAN": [0.26, 1.09]}, "top_over_the_lowest_form_eV": {"r²SCAN": 2.02}}, {"hop": 2, "between_forms": ["C", "B"], "atoms_that_move_A": [["O", 1.27], ["Si", 0.92]], "O_at_the_top": {"height_A": -1.5, "neighbours_A": {"Si": [1.61, 1.64]}, "next_atom_beyond_those_A": 2.23, "Voronoi_volume_A3": 11.9, "Bader_charge_e": -1.66, "moment_muB": 0.04}, "top_over_its_two_ends_eV": {"r²SCAN": [0.78, 1.37]}, "top_over_the_lowest_form_eV": {"r²SCAN": 2.29}}, {"hop": 3, "between_forms": ["F", "C"], "atoms_that_move_A": [["O", 1.33]], "O_at_the_top": {"height_A": -2.28, "neighbours_A": {"Si": [1.7, 1.83], "Co": [1.91]}, "next_atom_beyond_those_A": 2.24, "Voronoi_volume_A3": 10.3, "Bader_charge_e": -1.65}, "top_over_its_two_ends_eV": {"r²SCAN": [0.09, 0.99]}, "top_over_the_lowest_form_eV": {"r²SCAN": 2.5}}, {"hop": 4, "between_forms": ["E", "E"], "atoms_that_move_A": [["O", 1.9]], "O_at_the_top": {"height_A": -3.07, "neighbours_A": {"Si": [1.69, 1.93], "Co": [1.89]}, "next_atom_beyond_those_A": 2.26, "Voronoi_volume_A3": 10.7, "Bader_charge_e": -1.53}, "top_over_its_two_ends_eV": {"r²SCAN": [1.16, 1.16]}, "top_over_the_lowest_form_eV": {"r²SCAN": 2.95}}], "lowest_route_along_[-101]": {"hops_in_a_repeat": 10, "repeat_A": {"[-101]": 3.76, "[1-21]": 6.51}, "highest_hop": 4, "migration_barrier_eV": {"r²SCAN": 2.95, "PBEsol": 2.58, "RPBE": 2.58}}, "lowest_route_along_[1-21]": {"hops_in_a_repeat": 10, "repeat_A": {"[-101]": 3.76, "[1-21]": 6.51}, "highest_hop": 4, "migration_barrier_eV": {"r²SCAN": 2.95, "PBEsol": 2.58, "RPBE": 2.58}}}], "result": {"in the perfect crystal": {"migration_barrier_eV": {"r²SCAN": 1.15, "PBEsol": 0.89, "RPBE": 0.88}}, "along [-101]": {"migration_barrier_eV": {"r²SCAN": 2.95, "PBEsol": 2.58, "RPBE": 2.58}}, "along [1-21]": {"migration_barrier_eV": {"r²SCAN": 2.95, "PBEsol": 2.58, "RPBE": 2.58}}, "segregation_energy_eV_negative_if_bound": {"r²SCAN": -2.37, "PBEsol": -2.16, "RPBE": -2.17}, "easiest_top_over_the_lowest_state_in_the_perfect_crystal_eV": {"r²SCAN": 0.58, "PBEsol": 0.42, "RPBE": 0.41}, "easiest_direction_less_the_perfect_crystal_eV": {"r²SCAN": 1.8, "PBEsol": 1.69, "RPBE": 1.7}, "agreement": "The methods agree on the sign. In r²SCAN, PBEsol and RPBE the migration barrier is higher along the interface. They span 0.11 eV, or 6% of the largest.", "with_the_segregation_energy_counted": {"about": "That difference plus the segregation energy is the change in the activation energy of the flux that this defect carries, while it's dilute and in equilibrium with the perfect crystal. A strongly bound one soon fills its sites, and then gains less. Another defect may carry more.", "easiest_direction_less_the_perfect_crystal_eV": {"r²SCAN": -0.57, "PBEsol": -0.47, "RPBE": -0.47}, "agreement": "The methods agree on the sign. In r²SCAN, PBEsol and RPBE that flux has a lower activation energy along the interface. They span 0.10 eV, or 18% of the largest."}, "log10_rates": {"about": "The common logarithm of (kT/h) exp(−E/kT), per second, with that migration barrier as E. The prefactor is assumed, and entropies and correlation are left out, so it may be off by a few powers of ten. It's for a defect that is already there.", "at_100_C": {"easiest direction": {"r²SCAN": -27.0, "PBEsol": -22.0, "RPBE": -22.0, "spread": 5.0}, "perfect crystal": {"r²SCAN": -2.6, "PBEsol": 0.9, "RPBE": 1.0, "spread": 3.6}}, "at_400_C": {"easiest direction": {"r²SCAN": -8.9, "PBEsol": -6.2, "RPBE": -6.2, "spread": 2.7}, "perfect crystal": {"r²SCAN": 4.5, "PBEsol": 6.5, "RPBE": 6.6, "spread": 2.1}}}}, "structures": {"of": "O as an interstitial, at the interface, relaxed in r²SCAN", "cell_A": [[7.5171, 0.0, 0.0], [-3.7586, 6.51, 0.0], [3.7586, -2.17, 27.2728]], "interface_at_z_A": 13.64, "symbols": "Si Si Si Si Co Co Co Co Si Si Si Si Si Si Si N N N N Si Si Si N N N N Si Si Si Si Co Co Co Co Si Si Si Si Si Si Si Si Co Co Co Co Si Si Si Si Si Si Si Si Co Co Co Co Si Si Si Si Si Si Si Si Co Co Co Co Si Si Si Si Si Si Si N N N N Si Si Si N N N N Si Si Si N N N N Si Si Si N N N N Si Si Si N N N N Si Si Si N N N N O", "lowest_form_A": [[5.54, -0.91, 26.28], [3.76, 2.17, 26.64], [9.3, -1.26, 26.28], [7.71, 2.17, 26.28], [-0.0, 4.34, 27.21], [9.51, 0.84, 27.04], [7.25, -2.15, 27.04], [5.78, 1.31, 27.04], [0.17, 2.18, 0.62], [-1.96, 5.28, 0.62], [3.76, 2.17, 0.52], [1.78, 5.57, 0.62], [7.67, 2.65, 23.22], [5.14, -1.19, 23.22], [9.73, -1.46, 23.22], [-0.0, 4.34, 23.22], [6.12, 1.93, 23.26], [2.78, 4.34, 23.26], [2.37, 0.25, 23.26], [3.59, 3.98, 24.78], [2.27, 1.12, 24.78], [5.4, 1.41, 24.78], [3.76, 2.17, 24.77], [8.94, -1.88, 24.66], [8.43, 2.18, 24.66], [5.17, -0.29, 24.66], [3.73, 0.02, 2.1], [1.95, 3.29, 2.09], [7.55, -0.0, 2.19], [5.67, 3.2, 2.1], [-1.86, 5.38, 2.86], [0.08, 2.18, 2.85], [1.88, 5.46, 2.85], [3.79, 2.17, 2.85], [1.93, 1.06, 3.63], [0.04, 4.34, 3.61], [5.69, 1.11, 3.63], [3.77, 4.34, 3.63], [1.94, 5.43, 5.15], [3.82, 2.16, 5.15], [-1.83, 5.42, 5.15], [0.07, 2.17, 5.14], [0.06, 4.33, 5.89], [1.93, 1.08, 5.91], [3.82, 4.33, 5.91], [5.72, 1.09, 5.9], [3.83, 0.0, 6.62], [1.94, 3.25, 6.66], [7.58, -0.01, 6.68], [5.7, 3.25, 6.66], [3.85, 4.33, 8.19], [5.75, 1.07, 8.18], [0.1, 4.33, 8.17], [1.96, 1.11, 8.19], [1.96, 3.3, 8.97], [3.88, 0.0, 8.88], [5.76, 3.23, 8.95], [7.61, -0.02, 9.0], [1.96, 5.47, 9.78], [3.85, 2.15, 9.65], [-1.74, 5.44, 9.57], [0.12, 2.14, 9.77], [5.77, 3.08, 11.21], [7.52, 0.06, 11.33], [1.99, 3.34, 11.2], [3.72, 0.01, 11.16], [3.78, 2.15, 11.91], [5.62, -0.91, 12.16], [0.26, 2.16, 12.14], [5.67, 5.32, 11.75], [3.37, 4.02, 13.09], [5.68, 1.26, 12.9], [0.05, 4.35, 12.46], [2.07, 0.96, 12.84], [0.12, 2.51, 14.39], [5.19, -1.16, 14.42], [5.84, 5.08, 14.66], [-0.12, 4.34, 14.35], [6.06, 1.85, 14.54], [2.64, 4.17, 14.66], [2.27, 0.24, 14.5], [3.51, 3.8, 16.06], [2.31, 1.16, 15.95], [5.27, 1.42, 15.97], [3.72, 2.12, 15.99], [5.06, 4.55, 16.06], [0.92, 2.15, 15.92], [5.1, -0.28, 15.93], [0.15, 2.61, 17.39], [5.09, -1.18, 17.41], [5.9, 5.01, 17.48], [-0.06, 4.32, 17.39], [6.11, 1.9, 17.42], [2.71, 4.32, 17.48], [2.31, 0.21, 17.42], [3.52, 3.86, 18.92], [2.35, 1.14, 18.88], [5.3, 1.48, 18.89], [3.73, 2.16, 18.9], [5.09, 4.56, 18.92], [0.96, 2.14, 18.85], [5.11, -0.23, 18.87], [7.7, 2.63, 20.32], [5.11, -1.15, 20.33], [9.68, -1.49, 20.35], [-0.02, 4.33, 20.32], [6.13, 1.93, 20.34], [2.73, 4.35, 20.37], [2.34, 0.22, 20.34], [3.56, 3.86, 21.81], [2.37, 1.16, 21.8], [5.31, 1.48, 21.8], [3.75, 2.17, 21.81], [5.12, 4.58, 21.8], [0.97, 2.15, 21.78], [5.14, -0.23, 21.78], [4.87, 4.66, 13.43]], "top_of_the_easiest_route_A": [[5.54, -0.91, 26.28], [3.76, 2.17, 26.64], [9.3, -1.26, 26.28], [7.71, 2.17, 26.28], [-0.0, 4.34, 27.21], [9.51, 0.84, 27.04], [7.25, -2.15, 27.04], [5.78, 1.31, 27.04], [0.17, 2.18, 0.62], [-1.96, 5.28, 0.62], [3.76, 2.17, 0.52], [1.78, 5.57, 0.62], [7.67, 2.65, 23.22], [5.14, -1.19, 23.22], [9.73, -1.46, 23.22], [-0.0, 4.34, 23.22], [6.12, 1.93, 23.26], [2.78, 4.34, 23.26], [2.37, 0.25, 23.26], [3.59, 3.98, 24.78], [2.27, 1.12, 24.78], [5.4, 1.41, 24.78], [3.76, 2.17, 24.77], [8.94, -1.88, 24.66], [8.43, 2.18, 24.66], [5.17, -0.29, 24.66], [3.68, 0.05, 2.09], [1.89, 3.33, 2.1], [7.48, 0.04, 2.19], [5.62, 3.24, 2.1], [-1.93, 5.41, 2.85], [0.01, 2.22, 2.86], [1.81, 5.5, 2.87], [3.73, 2.21, 2.84], [1.86, 1.1, 3.61], [-0.04, 4.38, 3.63], [5.61, 1.15, 3.63], [3.7, 4.38, 3.63], [1.82, 5.5, 5.16], [3.7, 2.24, 5.13], [-1.94, 5.47, 5.15], [-0.05, 2.24, 5.15], [-0.06, 4.4, 5.93], [1.83, 1.15, 5.88], [3.7, 4.4, 5.92], [5.56, 1.18, 5.91], [3.7, 0.07, 6.67], [1.83, 3.32, 6.67], [7.44, 0.07, 6.64], [5.57, 3.34, 6.71], [3.68, 4.44, 8.2], [5.52, 1.17, 8.19], [-0.07, 4.43, 8.22], [1.83, 1.19, 8.13], [1.81, 3.34, 8.99], [3.64, 0.07, 8.99], [5.55, 3.37, 9.05], [7.39, 0.12, 8.86], [1.8, 5.53, 9.78], [3.68, 2.23, 9.69], [-1.94, 5.56, 9.8], [-0.05, 2.32, 9.64], [5.76, 3.04, 11.32], [7.54, -0.1, 12.06], [1.98, 3.42, 11.25], [3.64, -0.04, 11.28], [3.74, 2.13, 11.95], [5.54, -0.91, 12.17], [0.35, 2.12, 12.21], [5.57, 5.1, 12.23], [3.6, 4.12, 12.98], [5.62, 1.25, 12.93], [0.05, 4.28, 12.59], [2.14, 0.92, 13.02], [0.2, 2.47, 14.44], [5.28, -1.19, 14.44], [5.92, 5.03, 14.47], [0.05, 4.27, 14.46], [6.12, 1.84, 14.54], [2.87, 4.28, 14.58], [2.41, 0.21, 14.6], [3.63, 3.81, 16.01], [2.41, 1.13, 16.02], [5.34, 1.42, 15.98], [3.79, 2.12, 16.0], [5.19, 4.52, 15.97], [1.0, 2.11, 15.95], [5.18, -0.29, 15.94], [0.22, 2.6, 17.41], [5.16, -1.19, 17.41], [5.98, 4.98, 17.43], [0.03, 4.3, 17.4], [6.17, 1.89, 17.42], [2.8, 4.32, 17.44], [2.38, 0.18, 17.46], [3.57, 3.84, 18.9], [2.4, 1.12, 18.9], [5.35, 1.47, 18.88], [3.78, 2.14, 18.9], [5.15, 4.54, 18.88], [1.01, 2.13, 18.87], [5.17, -0.24, 18.86], [7.73, 2.62, 20.32], [5.14, -1.16, 20.32], [9.71, -1.51, 20.33], [0.01, 4.32, 20.32], [6.16, 1.92, 20.34], [2.77, 4.34, 20.35], [2.37, 0.2, 20.36], [3.57, 3.86, 21.81], [2.38, 1.15, 21.8], [5.33, 1.48, 21.8], [3.76, 2.16, 21.82], [5.14, 4.57, 21.79], [0.98, 2.15, 21.78], [5.16, -0.23, 21.78], [0.65, 0.38, 10.57]]}, "notes_on_the_results": {"doubts": ["This cell is only 7.5 Å wide, so its energies depend on the coverage. "]}, "run_times": ["search for forms and paths on the learned potential PET-MAD, 2 runs (97 to 117 atoms): 44 to 2,542 s each on 16 vCPUs (AMD EPYC, Intel Xeon).", "r²SCAN relaxations of forms, paths and saddles in the DFT code, 20 runs (97 to 117 atoms): 175 to 2,938 s each on 8 vCPUs (AMD EPYC, Intel Xeon).", "search for forms and paths on the learned potential PET-MAD, 12 runs (97 to 117 atoms): 4 to 1,362 s each on 8 vCPUs (AMD EPYC, Intel Xeon).", "r²SCAN single point, with a search for lower electronic states, in the DFT code, 13 runs (96 to 117 atoms): 495 to 1,718 s each on 8 vCPUs (AMD EPYC, Intel Xeon).", "r²SCAN single point, with a search for lower electronic states, in the DFT code, in which at least one calculation stopped for want of memory (117 atoms): 896 s on 8 vCPUs (Intel Xeon).", "r²SCAN single point, with a search for lower electronic states, in the DFT code (117 atoms): 45 s on one H100.", "PBEsol stresses of the perfect crystal, for its lattice, in the DFT code (3 atoms): 6 s on 16 vCPUs (AMD EPYC).", "PBEsol single point, with a search for lower electronic states, in the DFT code, 6 runs (96 to 117 atoms): 276 to 716 s each on 8 vCPUs (AMD EPYC, Intel Xeon).", "RPBE stresses of the perfect crystal, for its lattice, in the DFT code (3 atoms): 6 s on 16 vCPUs (AMD EPYC).", "RPBE single point, with a search for lower electronic states, in the DFT code, 6 runs (96 to 117 atoms): 205 to 745 s each on 8 vCPUs (AMD EPYC, Intel Xeon).", "r²SCAN relaxations of forms, paths and saddles in the DFT code (97 atoms): 1,607 s on 32 vCPUs (Intel Xeon)."]}